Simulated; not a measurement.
{"reaction": "RhH(CO)4 + CF3 → Rh(CO)4 + CHF3", "what": "Abstraction in the gas: CF3 takes H from Rh.", "about": "One reaction of two uncharged molecules in the gas. The first is a precursor for atomic layer or chemical vapour deposition, a fragment of one or the product of its earlier exchanges, and the other a co-reactant, etchant, by-product or radical that it may meet. Such reactions run where doses overlap, and are only analogues of those on a surface. The reaction was listed by rule, so the same pair may react faster in another way, and its molecules may never have been made. Each is taken as a monomer, though some, such as BH3 and many of Al's, dimerise. Formulas show which atoms are joined, and no multiple bonds.", "method": {"program": "PySCF 2.15.1, in Gaussian basis sets with density fitting. Elements beyond Kr have scalar-relativistic core potentials, and lighter ones no relativity.", "search": "The learned potential OrbMol-v2 searched each molecule's shapes, conformers and spins. It sought the path from random guesses with the bonds half made, and by drawing the free molecules together, and followed each saddle down on both sides. Isomers of one complex are taken to interconvert freely.", "structures": "The lowest few forms of each molecule and the lowest path's saddles were relaxed in ωB97X-D3(BJ), in def2-TZVP with def2-SVP on C and H. So were that path's intermediates, and the reactants' complex and the deepest one where the potential binds them by over 34 kJ/mol, in one whole spin. That functional also gave the harmonic vibrations (by finite differences), the dipoles, the Mayer bond orders and the Hirshfeld charges, whose free atoms are spherical, spin-restricted Hartree–Fock ones.", "energies": "Single points on those structures in def2-TZVPD, with no counterpoise correction. ωB97M-V is the main method, and each molecule has the spin that is lowest in it. Open shells are unrestricted, and so is a singlet saddle, pair's complex or molecule with a partly filled d shell, where ωB97X-D3(BJ) finds that lower. Those states were tested for stability only in that functional, from which the others start. The d⁰ molecules of Cr, Ru and Os were tested too, unless a doubt says otherwise, but are taken as open shells only where all four functionals prefer that by 8 kJ/mol or more, since exact exchange favours it. Other singlet molecules are restricted and untested. r²SCAN has no exact exchange, and usually puts barriers too low. Spin–orbit coupling is left out, but for the levels of free O, OH and halogen atoms, which are from separate first-order PBE0 runs in our DFT code.", "CCSD(T)": "On restricted Hartree–Fock orbitals with a frozen core, in def2-TZVPP, plus MP2's change on going to def2-QZVPP. It isn't extrapolated to a complete basis. Transition metals' outer s and p shells, and the d shells of Ga to Br and In to I, are correlated in these valence bases with no counterpoise correction, which overbinds their saddles and complexes (by up to 26 kJ/mol, or 39%, in a few tests in MP2).", "thermal_terms": "Ideal gases at 1 bar, of rigid rotors with unscaled harmonic vibrations, each in one conformer. The entropy of modes under about 100 cm⁻¹ is damped by Grimme's formula. All the methods share these terms.", "rates": "Transition-state theory from the free reactants over each saddle, with Eckart's tunnelling. That is in series with their meeting, as hard spheres 5 Å across, and with the products' parting, by detailed balance with such a meeting (or for a single product, with its falling apart at kT/h). They're forward rates, in the limit of high pressure, with any complex in a steady state. An error of 10 kJ/mol changes one eightfold at 300 °C. The shared entropies' error can be tenfold too, and isn't in the spread."}, "known_errors": ["Against measurements on small molecules, ωB97M-V missed three of our five marks. Its reaction enthalpies are off by 7 kJ/mol on average (8%) in 27 cases with no transition metal, which passed, and by 20 (24%) in 14 with one, which missed. Its 16 rates of abstraction are off threefold on average, which passed. Its 12 other rates are off twentyfold, and their changes between like cases by 106%, which missed. The worst are its only two of transition metals: Ti(NMe2)4 with NH3 is ten million times too slow, for no known reason, and Fe(CO)4 with H2, which changes spin, 20,000 times too fast. Its 20 activation energies are off by 7 kJ/mol (42%), which missed. In that order CCSD(T), which lacks that Ti case, is off by 6%, 16%, elevenfold, eightfold and 21%. Four more cases have no calculated rate. Nearly all the rates are of silanes and germanes, and none is of Mo, W, Ru, Rh or Ir, nor of an exchange between centres, a silylation, an addition to an oxo or a transfer of O.", "In 47 random cases with a rate, most of them small, a separate search from other random starts gave one over ten times higher in 1 (2%), by 300,000 times, and over ten times lower in 2.", "DFT refines only the potential's lowest saddle for a stage, unless that fails. "], "molecules": {"RhH(CO)4": {"spin": "singlet", "reacting_bonds": ["Rh–H 1.58 Å, order 0.78"], "charges_e": ["Rh +0.16"], "dipole_D": 0.74, "symmetry_number": 3}, "CF3": {"spin": "doublet", "dipole_D": 0.29, "symmetry_number": 3}, "Rh(CO)4": {"spin": "doublet", "charges_e": ["Rh +0.12"], "dipole_D": 0.0, "symmetry_number": 4}, "CHF3": {"spin": "singlet", "reacting_bonds": ["C–H 1.10 Å, order 0.99"], "charges_e": ["C +0.21"], "dipole_D": 1.66, "symmetry_number": 3}}, "reaction_enthalpy_at_298_K_kJ_mol": {"ωB97M-V": -157.1, "PW6B95-D3(BJ)": -162.8, "PBE0-D3(BJ)": -154.3, "r²SCAN-D4": -141.9, "CCSD(T)": -154.1, "range": "20.9 kJ/mol, 14% of their mean size", "signs": "agree"}, "of_which_zero_point_kJ_mol": 10.6, "reaction_entropy_at_298_K_J_mol_K": 0.9, "ωB97M-V_reaction_free_energy_at_1_bar_kJ_mol": {"100 °C": -157.2, "200 °C": -157.0, "300 °C": -156.6, "400 °C": -156.1}, "paths": [{"whole_spin": "doublet", "tries": 264, "path": "The lowest found. A lower one may exist.", "stages": [{"saddle_between": "the reactants' complex and the products' complex, by descents in DFT", "imaginary_mode_cm-1": "49i", "enthalpy_over_the_free_reactants_at_298_K_kJ_mol": {"ωB97M-V": -3.5, "PW6B95-D3(BJ)": -4.0, "PBE0-D3(BJ)": -5.9, "r²SCAN-D4": -8.3, "range": "4.8 kJ/mol, of values near zero", "signs": "agree"}, "of_which_zero_point_kJ_mol": -0.5, "entropy_at_298_K_J_mol_K": -143.1, "parting": ["Rh–H 1.59 Å, order 0.71"], "forming": ["C–H 2.12 Å, order 0.10"], "charge_on_the_first_reactants_atoms_e": -0.01, "spin_on_them": 0.12, "structure_Å": "Rh 0.00 0.00 0.00; C -1.59 -0.72 -0.89; O -2.53 -1.13 -1.38; C 1.27 -0.29 -1.49; O 2.00 -0.46 -2.34; C 0.91 -1.12 1.33; O 1.40 -1.76 2.13; C 0.21 1.95 0.12; O 0.30 3.07 0.23; H -1.02 0.24 1.19; F -1.60 2.03 3.22; C -1.85 0.74 3.08; F -3.14 0.49 3.18; F -1.15 0.02 3.93"}], "lowest_complexes_found": [{"what": "the reactants' complex", "enthalpy_over_the_free_reactants_at_298_K_kJ_mol": {"ωB97M-V": -2.8, "PW6B95-D3(BJ)": -3.5, "PBE0-D3(BJ)": -1.3, "r²SCAN-D4": -3.3, "range": "2.2 kJ/mol, of values near zero", "signs": "too near zero to tell"}, "entropy_at_298_K_J_mol_K": -130.5, "parting": ["Rh–H 1.58 Å, order 0.78"], "forming": ["C–H 3.33 Å, order 0.00"], "charge_on_the_first_reactants_atoms_e": -0.03, "spin_on_them": 0.01}]}], "rates": {"°C": [100, 200, 300, 400], "log10_rate_constant_cm3_per_molecule_and_s": {"ωB97M-V": [-13.6, -13.7, -13.8, -13.8], "PW6B95-D3(BJ)": [-13.5, -13.7, -13.7, -13.8], "PBE0-D3(BJ)": [-13.3, -13.4, -13.6, -13.6], "r²SCAN-D4": [-12.9, -13.2, -13.3, -13.4], "range": [0.7, 0.5, 0.5, 0.4]}, "ωB97M-V_log10_chance_per_collision": [-4.1, -4.2, -4.4, -4.4], "ωB97M-V_limited_at_300_°C_by": "a saddle", "ωB97M-V_tunnelling_factor_at_the_highest_saddle": [1.0, 1.0, 1.0, 1.0]}, "doubts": ["Some of these results are doubtful; see the notes after them."], "notes_on_the_results": {"doubts": ["Its highest saddle lies below the free reactants in electronic energy, where transition-state theory overstates the rate. No barrier was sought on the way into the complex before it."]}, "run_times": ["search over shapes, conformers and spins, with the learned potential OrbMol-v2, 4 runs (4 to 10 atoms): 11 to 42 s each on 4 vCPUs (AMD EPYC, Intel Xeon).", "ωB97X-D3(BJ) relaxations and vibrations, and single points in four functionals, in PySCF, 2 runs (9 to 10 atoms): 623 to 770 s each on 8 vCPUs (AMD EPYC).", "ωB97X-D3(BJ) relaxations and vibrations, and single points in four functionals, in PySCF, 2 runs (4 to 5 atoms): 54 to 77 s each on 4 vCPUs (AMD EPYC).", "search for a reaction's path, with the learned potential OrbMol-v2, 2 runs (14 atoms): 240 to 560 s each on 16 vCPUs (AMD EPYC, Intel Xeon).", "ωB97X-D3(BJ) saddle search and vibrations, and single points in four functionals, in PySCF (14 atoms): 5,083 s on 16 vCPUs (AMD EPYC).", "ωB97X-D3(BJ) relaxation of a complex, its vibrations, and single points in four functionals, in PySCF (14 atoms): 2,845 s on 16 vCPUs (AMD EPYC).", "CCSD(T) in a triple-zeta basis, and MP2 in that and a quadruple-zeta one, in PySCF (10 atoms): 1,965 s on 16 vCPUs (AMD EPYC).", "CCSD(T) in a triple-zeta basis, and MP2 in that and a quadruple-zeta one, in PySCF, 2 runs (4 to 5 atoms): 69 to 154 s each on 4 vCPUs (AMD EPYC).", "CCSD(T) in a triple-zeta basis, and MP2 in that and a quadruple-zeta one, in PySCF (9 atoms): 8,027 s on 32 vCPUs (AMD EPYC)."]}